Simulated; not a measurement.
{"formula": "Ca2MnGa3", "space_group": "Cmcm", "property": "orbital make-up of the electronic states", "method": {"name": "r²SCAN, with Löwdin's projections of the states", "program": "our DFT code", "known_error": "In our tests on 61 crystals, our DFT code and VASP agreed within 0.05 eV on a centre and 1 point on a share nine times in ten, but another choice of orbitals often changes a share by 10 to 60% of itself, and typically moves a centre by 0.1 eV, or by 0.3 for an early metal's d and 0.7 for a metal's p."}, "notes": ["Our DFT code projects the states on free atoms' orbitals, made orthogonal by Löwdin's method, and our own script averages over energy, so counts and shares are approximate.", "A shell's centre is the mean energy of the middle 80% of its filled states, over all its element's atoms, and its marks are the means around their 10% and 90% points. Its count includes its share of the bonds, so a formally empty shell has one too.", "Energies are from the Fermi level, and states are counted down to −12 eV, or −17 for Ga 4s and Ga 4p. A shell may have gaps between its marks, so its centre is a mean and needn't be a level. Weight in a distant band can pull a mark far out, and the centre too.", "Densities of states are of both spins, and are converged to about 5%, except beside narrow peaks and in dips. Those at the Fermi level are averaged over about 0.1 eV, so beside a steep edge they take in its tail.", "The rest of the states lies in shells that aren't named, such as most elements' outer s, or in no orbital, as between the atoms. Most metals' empty p shells aren't projected on, so their neighbours' counts and shares take in part of that weight.", "The empty d shell of Ca is projected on for the shares, and not for the counts.", "The d shell of Ca is wide enough to take in part of the neighbours' states, so its weight at the Fermi level can be too high.", "The remaining notes are on the crystal's structure and ground state.", "r²SCAN can give a metal moments that are too large, or that the real one lacks, and can choose the wrong order."], "structure": {"cell": {"a": 5.695, "b": 9.184, "c": 9.244}, "sites": [["Ca", "8f", 0, 0.3333, 0.0669], ["Mn", "4c", 0, 0.8513, 0.25], ["Ga", "4a", 0, 0, 0], ["Ga", "8g", 0.2339, 0.5943, 0.25]], "relaxed_in": "r²SCAN", "starting_structure": "a guess, made by putting other elements into another crystal's structure, and relaxing or resizing it with learned potentials"}, "values": {"filled_shells": {"Mn 3d": {"electrons_per_atom": 5.5, "centre_eV": -3.34, "lower_mark_eV": -4.2, "upper_mark_eV": -1.4}, "Ga 4s": {"electrons_per_atom": 1.3, "centre_eV": -6.31, "lower_mark_eV": -9.0, "upper_mark_eV": -2.3}, "Ga 4p": {"electrons_per_atom": 2.7, "centre_eV": -2.6, "lower_mark_eV": -6.8, "upper_mark_eV": -0.6}}, "states_at_the_fermi_level_per_eV_per_atom": 0.3, "mean_states_per_eV_per_atom_in_ranges_from_the_fermi_level": {"−1.5 to 0 eV": 0.48, "−0.3 to 0 eV": 0.3, "0 to 0.3 eV": 0.38, "0 to 1.5 eV": 0.64}, "shares_at_the_fermi_level_percent": {"Ga 4p": 41, "Ca 3d": 30, "Mn 3d": 17, "Ga 4s": 6, "the rest": 6}, "states_at_the_fermi_level_per_eV_per_atom_of_its_element": {"Ca 3d": 0.27, "Mn 3d": 0.31, "Ga 4s": 0.037, "Ga 4p": 0.25}}, "ground_state": {"method": "r²SCAN", "program": "our DFT code", "energy_above_hull_meV_per_atom": 37, "magnetic_order": "antiferromagnetic"}, "notes_on_the_results": {"notes": ["Within 1.5 eV of the Fermi level the density of states, per eV and atom and averaged over about 0.1 eV, is highest (0.86) at +1.15 eV. Within 1.5 eV of the Fermi level it is lowest (0.28) at −0.10 eV."]}, "run_times": {"this_property": ["Our DFT code, r²SCAN single point with density of states, 2 runs (24 atoms, 96 k-points, 588-point k-mesh for the density of states, spin-polarised): 4.8 to 6.4 min each on 16 vCPUs (Intel Xeon).", "Of these, the runs added for the analysis of the shells (methods run: r²SCAN) used 1.7 vCPU-hours.", "Of these, the runs added for the analysis of the Fermi level (methods run: r²SCAN) used 77 vCPU-minutes.", "A calculation may also rest on runs that weren't added for it."]}}